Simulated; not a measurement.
{"formula": "CmBr3", "space_group": "Cmcm", "property": "magnetic ordering temperature, exchange couplings and magnons", "method": {"name": "r²SCAN+rVV10 fit to collinear orders' energies, with a classical Monte Carlo", "program": "The DFT code and UppASD 6.0.2", "known_error": "Our tests had too few crystals with such spins to give its error."}, "notes": ["These values belong to the calculated collinear order, which may well not be the real one, and another order would have others.", "The couplings are from the energies of collinear orders, with the relaxed crystal held. 15 runs were made, in cells of up to 32 atoms. The k-meshes have 12 to 40 points.", "The Curie–Weiss temperature is much rougher than an ordering temperature, and can have the wrong sign where couplings compete.", "With the same couplings, quantum spins S would have mean-field and Curie–Weiss temperatures (S + 1)/S times as large as these classical ones.", "The remaining notes are on the crystal's structure and ground state.", "Nearly all the compounds of Cm from which the hull is built are copies of like elements' compounds, so a missing competing phase is likelier than usual.", "The gap of a halide in r²SCAN+rVV10 is typically 25 to 35% too narrow, by our tests.", "With spin–orbit coupling a gap in r²SCAN+rVV10 is usually too narrow, so it needn't be nearer the real one than the gap without.", "r²SCAN+rVV10 can choose the wrong magnetic order, or give one to a crystal that really has none."], "caution": "Some of these results are doubtful; see the notes after them.", "values": {"neel_temperature_K": null}, "structure": {"cell": {"a": 4.046, "b": 12.669, "c": 9.12}, "sites": [["Cm", "4c", 0, 0.2431, 0.25], ["Br", "4c", 0, 0.5816, 0.25], ["Br", "8f", 0, 0.1452, 0.5653]], "relaxed_in": "r²SCAN+rVV10", "starting_structure": "a guess, made by putting other elements into another crystal's structure, with its cell estimated from like compounds, by learned potentials and a fit to DFT's volumes"}, "ground_state": {"method": "r²SCAN+rVV10", "program": "dft", "energy_above_hull_meV_per_atom": 0, "magnetic_order": "antiferromagnetic"}, "notes_on_the_results": {"notes": ["Because of the f moments of Cm, none of the figures below is given as a value.", "They are fitted to E = −Σ J e·e over pairs of unit vectors, so a positive J favours parallel spins. There are 7 couplings, out to 8.1 Å, which take in those of longer bonds. Of the couplings, 5 are too small to tell from none, and taken as none. The fit misses the energies by 0.05 meV per spin, where those energies span 4.0 meV per spin. So large a misfit could hide weak couplings that matter, so the results are rough. The spins are Cm 7.0 μB, by the orders' net moments. Spin–orbit coupling is left out, and the functional describes the f moments of Cm badly, so what follows may be far from the truth.", "The chief couplings in meV, each with the first atom's number of such neighbours and how their spins lie: Cm–Cm −1.54 (2 at 4.05 Å, opposed), +0.42 (4 at 4.99 Å, half opposed).", "All of one atom's couplings add up to: Cm +3.09 meV. In such a sum each counts as positive where it favours this order. In the model, parallel spins lie 2.2 meV per spin above this order, with the structure held.", "Cooled in UppASD, the model ends in a spiral or canted state, 0.06 meV per spin below this order. That gain is 3.6% of the cooled state's energy. In that state the Cm–Cm pairs at 4.99 Å that are opposed in this order have a mean cosine of +0.13, and the Cm–Cm pairs at 4.99 Å that are parallel in this order have a mean cosine of +0.13. The gain is under twice what the fit misses its own energies by, so it doesn't show which state is really lower.", "In a classical Monte Carlo (UppASD) the cooled state orders at 1.8 K, against 12 K in mean field. That state isn't the collinear order that was calculated. In one direction its order has next to no stiffness, since its layers or chains are hardly coupled or since couplings cancel, and a lone layer or chain of such spins never quite orders. So the Monte Carlo's figure is only an estimate: the temperature at which the order spreads across the finite sample that was simulated, or across one of its layers. Whether and where the real crystal orders would depend on its anisotropy and on quantum fluctuations, which are left out. The Curie–Weiss temperature is −5.4 K for these classical spins."]}, "run_times": {"this_property": ["r²SCAN+rVV10 single point, 10 runs (spin-polarised): from 28 s (16 atoms, 24 k-points) to 89 s (32 atoms, 12 k-points) on 16 vCPUs (Intel Xeon), summing to 11 min.", "r²SCAN+rVV10 single point, 5 runs (spin-polarised): from 55 s (8 atoms, 40 k-points) to 1.8 min (16 atoms, 20 k-points) on 4 vCPUs (Intel Xeon), summing to 6.6 min.", "UppASD, classical Heisenberg Monte Carlo temperature scan with the model's ground state (4 spins and 12 couplings per cell, supercells of some thousands of spins): 47 s on 16 vCPUs (AMD EPYC).", "Together these used 3.6 vCPU-hours."]}}